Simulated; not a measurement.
{"series": "Adsorption of ammonia and the methylamines on Ir(111), with a quarter layer of O in fcc hollows (2×2)", "what_changes": "the number of methyl groups", "about": "These values are gathered from the members' own records, and the series may have further members that aren't given here. A pair of members is compared in the methods that have both. The methods disagree on it if two put it in opposite orders, each by more than any stated margin, and it's otherwise too close to tell if one is within that margin. Signs are counted likewise. A percentage is null where the mean size is within the margin. Agreement between methods doesn't show that they're right.", "quantities": [{"quantity": "adsorption energy, in eV", "methods_and_checks": ["Plane-wave PAW DFT, with one adsorbate in a periodic slab's cell. A learned potential proposed the poses, r²SCAN+rVV10 relaxed the best, and the other functionals took its lowest structure, which they relaxed again on metals and left as it was elsewhere, so another form may be lower in them. Each value is for the lowest structure found in which the adsorbate stays whole, counted from the clean slab and the free adsorbate, and is negative for binding. A member that reacted in every start, or in effect in its lowest structure, is missing. Reactions weren't searched for and no barrier was calculated, so a member with no remark on a lower product may be only metastable too. Members can also differ in their cell, as each one's coverage shows, and unlike surfaces in their slab's thickness and in how fully they're ended."], "members": [{"member": "NH3", "note": "1.0 per nm²; N bonded to the surface's Ir at 2.13 Å; its class is unchecked against measurements", "r²SCAN+rVV10": -1.74, "rev-vdW-DF2": -1.57, "vdW-DF2": -1.16, "RPBE": -0.97}, {"member": "MeNH2", "note": "1.0 per nm²; N bonded to the surface's Ir at 2.15 Å, hydrogen-bonded; its class is unchecked against measurements", "r²SCAN+rVV10": -1.92, "rev-vdW-DF2": -1.72, "vdW-DF2": -1.31, "RPBE": -0.91}, {"member": "HNMe2", "note": "1.0 per nm²; N bonded to the surface's Ir at 2.20 Å; its class is unchecked against measurements", "r²SCAN+rVV10": -1.84, "rev-vdW-DF2": -1.61, "vdW-DF2": -1.22}, {"member": "NMe3", "note": "1.0 per nm²; N bonded to the surface's Ir at 2.29 Å; its class is unchecked against measurements", "r²SCAN+rVV10": -1.66, "rev-vdW-DF2": -1.4, "vdW-DF2": -1.05}], "agreement": {"margin": 0.05, "all methods": {"on_each_member's_sign": {"agree": 4, "disagree": 0}, "on_each_pair's_order": {"agree": 4, "disagree": 1, "too_close_to_tell": 1}}, "rev-vdW-DF2 against r²SCAN+rVV10": {"on_each_member's_sign": {"agree": 4, "disagree": 0}, "on_each_pair's_order": {"agree": 5, "disagree": 0, "too_close_to_tell": 1}, "mean_difference": 0.215, "mean_absolute_difference_as_percent_of_the_mean_size": 12.0, "mean_absolute_difference_in_changes_between_members_as_percent_of_their_mean_size": 34.1}, "vdW-DF2 against r²SCAN+rVV10": {"on_each_member's_sign": {"agree": 4, "disagree": 0}, "on_each_pair's_order": {"agree": 6, "disagree": 0}, "mean_difference": 0.605, "mean_absolute_difference_as_percent_of_the_mean_size": 33.8, "mean_absolute_difference_in_changes_between_members_as_percent_of_their_mean_size": 13.6}, "RPBE against r²SCAN+rVV10": {"on_each_member's_sign": {"agree": 2, "disagree": 0}, "on_each_pair's_order": {"agree": 0, "disagree": 1}, "mean_difference": 0.89, "mean_absolute_difference_as_percent_of_the_mean_size": 48.6, "mean_absolute_difference_in_changes_between_members_as_percent_of_their_mean_size": 133.3}}}]}